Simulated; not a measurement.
{"formula": "LaBiGeO5", "space_group": "Pbca", "property": "effective masses", "method": {"name": "r²SCAN without spin–orbit coupling or phonons, as the bare bands' conductivity masses, averaged over each edge's carriers at 300 K", "program": "The DFT code and BoltzTraP2 26.3.1"}, "notes": ["A carrier's mass is the harmonic mean over directions.", "The distance to the next band is the least at one k-point, among the states within 0.1 eV of the edge.", "Spin–orbit coupling on its heavy atoms can change the masses markedly.", "Coordinates of k are in the reciprocal axes of the conventional cell.", "The remaining notes are on the crystal's structure and ground state.", "With spin–orbit coupling a gap in r²SCAN is usually too narrow, so it needn't be nearer the real one than the gap without."], "caution": "Some of these results are doubtful; see the notes after them.", "structure": {"cell": {"a": 5.542, "b": 15.465, "c": 11.601}, "sites": [["La", "8c", 0.0102, 0.0531, 0.1402], ["Bi", "8c", 0.0526, 0.7406, 0.1539], ["Ge", "8c", 0.0111, 0.1016, 0.5926], ["O", "8c", 0.0636, 0.1986, 0.671], ["O", "8c", 0.1216, 0.5233, 0.8196], ["O", "8c", 0.1726, 0.6307, 0.0256], ["O", "8c", 0.2006, 0.5704, 0.5436], ["O", "8c", 0.2435, 0.1569, 0.2628]], "relaxed_in": "r²SCAN", "starting_structure": "a guess, made by putting other elements into another crystal's structure, and relaxing or resizing it with learned potentials"}, "values": {"electron_mass_mₑ": 0.59, "electron_masses_by_direction_mₑ": {"along c": 0.57, "along a": 0.57, "along b": 0.65}, "electron_density_of_states_mass_mₑ": 0.58, "effective_density_of_conduction_states_at_300_K_per_cm3": 1.1e+19, "conduction_bottom_at": "Γ", "distance_to_the_next_conduction_band_eV": 0.29, "hole_mass_mₑ": 17, "hole_masses_by_direction_mₑ": {"along a": 8.5, "along c": 30, "along b": 33}, "hole_density_of_states_mass_mₑ": 19, "effective_density_of_valence_states_at_300_K_per_cm3": 2.1e+21, "valence_top_at": "near k = (0.33, 0, 0)", "distance_to_the_next_valence_band_eV": 0.0}, "ground_state": {"method": "r²SCAN", "program": "dft", "energy_above_hull_meV_per_atom": 0, "magnetic_order": "none"}, "notes_on_the_results": {"notes": ["A check of the slopes at some points suggests that the interpolation makes the holes about 8% too heavy.", "The remaining notes are on the crystal's structure and ground state.", "The ground state's band edges weren't searched for again with spin–orbit coupling, so its gap with that may be too wide.", "Without spin–orbit coupling, a wide gap in r²SCAN of an oxide of Bi is typically within about 10% of the measured edge of absorption."], "on_the_method": {"known_error": "We have no test on bands as narrow as its holes', whose masses depend strongly on the functional, and whose real carriers often hop as small polarons."}}, "run_times": {"this_property": ["r²SCAN single point with band energies, 7 runs (64 atoms, 8 k-points): from 15 s (bands at 1 k-point) to 6.2 min (bands at 320 k-points) on 16 vCPUs (AMD EPYC), summing to 16 min.", "BoltzTraP2, band interpolation and Boltzmann transport (64 atoms, 20 bands, 328 irreducible k-points): 10 s on 4 vCPUs (AMD EPYC).", "Together these used 4.4 vCPU-hours."]}}